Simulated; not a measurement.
{"property": "nucleation of a metal on a surface: a small cluster, flat against heaped", "metal": "In", "atoms": 3, "substrate": "Cu(111)", "series": ["In clusters on Cu(111), by the number of atoms", "Clusters of 3 atoms on Cu(111), by the metal", "Clusters of 3 In atoms, by the substrate"], "slab": "The slab was cut from the bulk crystal, and its lowest 32 atoms are held. Its cell has 64 atoms.", "method": "Plane-wave PAW DFT, with a dipole correction, a 3×3 k-mesh and 0.15 eV of Gaussian smearing, from which the energies are extrapolated to none. r²SCAN+rVV10 (cutoff 450 eV) chose the structures. RPBE (420 eV) and PBEsol (420 eV) relaxed those again wherever they give a value, with no wider search. Each of these has its own lattice constant. In the DFT code each final energy had a search for lower electronic states with collinear spins, which doesn't try every magnetic order. There is no spin–orbit, zero-point or thermal term, and no vibrations were calculated. The free atom is in each method's lowest state, which needn't be the real atom's.", "search": "The learned potentials PET-MAD-S v1.6.0 and PET-OMat-S v1.0.0 (with D3) relaxed 200 random, grown and altered starts, and any that split or came within 4.3 Å of its periodic image was dropped. r²SCAN+rVV10 at 450 eV on a 2×2 k-mesh shifted off Γ began to relax 8 of their low structures, and went on with 4, of which 2 had the full settings. A potential also chose some of the relaxations' steps, but every structure here ends on DFT's own forces (at most 0.06 eV/Å, or 0.08 in the other relaxed methods).", "definitions": "A cluster is heaped if an atom sits on top of others, or stands over 1.2 Å above one and clearly further from the slab, so an upright one counts. Any other is called flat, and can be tilted, puckered or even three-dimensional. Either may be a saddle. One under which a bond of the slab has parted counts apart, as reacted. Reactions, alloying and defects weren't searched for. But for their difference, the energies are of the lower of flat and heaped, and a positive binding is a gain.", "known_errors": "This method missed our own marks against measurements. In r²SCAN+rVV10, dimers' binding on metals had a median error of 47% (0.09 eV; always guessing the measured median gives 34%), too strong in 6 of 14, with the right sign in 10 of 11 changes over 0.1 eV. Lone atoms' binding, nearly all on metals, had a median error of 26% (0.53 eV; always guessing the measured median gives 15%), too strong in 21 of 26, with the right sign in 48 of 62 changes over 0.1 eV. Whether the flat cluster of six is the lower gave the observed wetting in 50 of 59 pairs, and wrongly said 'wets' in 9 and 'does not wet' in 0, while guessing that metals alone are wetted gets 50. No nitride, silica or passivated face was among these. A search of twice the effort from another seed, on 25 random pairs of this sort, ended over 0.1 eV lower for 8 of 129 structures and as much higher for 1 (by at most 1.2 eV, or 11% of that one's binding against free atoms). It found 6 forms that the first hadn't, and missed 3. With a denser mesh (and a metal one layer thicker) or a wider sheet, the binding per atom of 12 clusters of four against free atoms moved by at most 0.09 eV (2%). Heaped less flat moved by at most 0.11 eV (10% of its mean size), but for one case whose new search missed the lowest heap, by 2.0 eV.", "energies_eV": {"binding per atom, against lone adatoms": {"r²SCAN+rVV10": 0.03, "RPBE": -0.02, "PBEsol": 0.04}, "binding of the last atom, against a lone adatom": {"r²SCAN+rVV10": 0.1, "RPBE": -0.01, "PBEsol": 0.11}, "binding per atom, against free atoms": {"r²SCAN+rVV10": 2.96, "RPBE": 2.15, "PBEsol": 2.96}}, "agreement_on_the_sign": {"binding per atom, against lone adatoms": "too close to tell, as a value is within 0.04 eV of zero"}, "forms_not_found": {"heaped": "The potentials' search gave no heaped structure, so DFT tried none."}, "structures_in_r²SCAN+rVV10": {"surface_cell_ang": [[10.07, 0.0], [5.04, 8.72]], "flat": {"shape": "a line", "raised_atoms": 0, "distances_between_neighbours_ang": [3.0, 3.02], "each_atom's_nearest_in_the_slab_ang": ["Cu 2.62, Cu 2.64, Cu 2.95", "Cu 2.69, Cu 2.74, Cu 2.76", "Cu 2.66, Cu 2.66, Cu 2.82"], "heights_over_the_clean_slab's_highest_atom_but_H_ang": [2.25, 2.3, 2.26], "largest_move_of_a_slab_atom_but_H_ang": 0.06, "bader_charge_e": 0.8, "atoms'_Hirshfeld_moments_muB": [0.0, 0.0, 0.0], "moment_of_the_cell_muB": 0.0, "work_function_eV": 4.33, "binding_within_the_cluster_lifted_off_and_frozen_eV": 2.84, "binding_of_that_frozen_cluster_to_the_slab_eV": 6.04, "distance_to_its_periodic_image_ang": 4.8, "atoms_from_its_middle_ang": ["In -2.05 2.13 -0.02", "In -0.27 -0.29 0.03", "In 2.32 -1.83 -0.01"], "nearest_slab_atoms_ang": ["Cu -1.63 3.38 -2.28", "Cu -2.93 1.14 -2.30", "Cu 2.15 -3.21 -2.27", "Cu 3.42 -1.00 -2.28", "Cu 0.88 -1.02 -2.29", "Cu -0.38 1.19 -2.27", "Cu -1.65 -1.02 -2.24", "Cu -4.15 3.34 -2.21"]}}, "lone_adatom": {"binding_against_the_free_atom_eV": {"r²SCAN+rVV10": 2.93, "RPBE": 2.17, "PBEsol": 2.91}, "in_r²SCAN+rVV10": {"each_atom's_nearest_in_the_slab_ang": ["Cu 2.68, Cu 2.69, Cu 2.69"], "heights_over_the_clean_slab's_highest_atom_but_H_ang": [2.23], "largest_move_of_a_slab_atom_but_H_ang": 0.03, "bader_charge_e": 0.4, "atoms'_Hirshfeld_moments_muB": [0.0], "moment_of_the_cell_muB": 0.0, "work_function_eV": 4.49}}, "free_atom's_unpaired_electrons": {"r²SCAN+rVV10": 1.0, "RPBE": 1.0, "PBEsol": 1.0}, "clean_slab_in_r²SCAN+rVV10": {"work_function_eV": 4.93}, "other_runs": "Those of the lone adatom, the clean slab and the other references are in this pair's record of two atoms, and each smaller cluster's in its own.", "run_times": ["search for a cluster's structures on the learned potential PET-MAD-S v1.6.0 (67 atoms): 313 s on 8 vCPUs (AMD EPYC).", "search for a cluster's structures on the learned potential PET-OMat-S v1.0.0 (67 atoms): 303 s on 8 vCPUs (AMD EPYC).", "r²SCAN+rVV10 points of a first look at a cluster (first steps chosen on PET-MAD-S v1.6.0, corrected to them), in the DFT code, 3 runs (67 atoms): 59 to 83 s each on 8 vCPUs (AMD EPYC).", "r²SCAN+rVV10 points of a first look at a cluster (first steps chosen on PET-OMat-S v1.0.0, corrected to them), in the DFT code, 5 runs (67 atoms): 77 to 116 s each on 8 vCPUs (AMD EPYC).", "r²SCAN+rVV10 points that relax a cluster (first steps chosen on PET-OMat-S v1.0.0, corrected to them), in the DFT code, 2 runs (67 atoms): 74 to 113 s each on 8 vCPUs (AMD EPYC).", "r²SCAN+rVV10 points that relax a cluster (first steps chosen on PET-MAD-S v1.6.0, corrected to them), in the DFT code (67 atoms): 158 s on 8 vCPUs (AMD EPYC).", "r²SCAN+rVV10 points that relax a cluster, with the search for lower states (first steps chosen on PET-OMat-S v1.0.0, corrected to them), in the DFT code (67 atoms): 784 s on 16 vCPUs (Intel Xeon).", "r²SCAN+rVV10 points that relax a cluster, with the search for lower states (first steps chosen on PET-MAD-S v1.6.0, corrected to them), in the DFT code (67 atoms): 737 s on 16 vCPUs (Intel Xeon 6975P-C).", "RPBE points that relax a cluster, with the search for lower states (first steps chosen on PET-OMat-S v1.0.0, corrected to them), in the DFT code (67 atoms): 518 s on 16 vCPUs (AMD EPYC 9755).", "PBEsol points that relax a cluster, with the search for lower states (first steps chosen on PET-OMat-S v1.0.0, corrected to them), in the DFT code (67 atoms): 507 s on 16 vCPUs (AMD EPYC 9755).", "r²SCAN+rVV10 single points of a cluster lifted off its slab, with the search for lower states, in the DFT code (3 atoms): 141 s on 8 vCPUs (AMD EPYC 9755)."]}